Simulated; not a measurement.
{"film": "amorphous InGaZnO₄", "defect": "one H in an oxygen vacancy", "series": "Single H atoms in oxygen vacancies in amorphous InGaZnO₄, from site to site", "method": "Plane-wave PAW DFT in our DFT code, at the one k-point (¼, ¼, ¼) and at the film's own fixed lattice. r²SCAN found the structures, with the middle of a smooth cutoff at 330 eV in the searches and then at 540 eV. HSE06, DD-PBE0 and HISS are single points at those structures, at 510 eV. DD-PBE0 has 1/ε∞ = 0.276 of exact exchange, by the film's calculated ε∞, and HISS is a double range-separated hybrid. An even number of electrons was relaxed without spin, and then tested for a lower magnetic state in r²SCAN, but in the hybrids only at saddles with a narrow gap. \"HSE06, relaxed\" is no single point, but has each structure converged again in HSE06. At each charge DFT relaxed starting structures about the site, and for a full shell that stayed there a learned potential proposed more. The lowest form at the site was taken, which needn't be the lowest in the cell. Where hops were searched, it then settled, step by step, into any lower minimum that it reaches with its electrons kept, either over less than 0.2 eV or, if that minimum is no hop away, by a way no higher than its lowest hop. Values are for the settled form unless they say otherwise. Only forms with the H on metal were searched, and a hydroxyl beside trapped electrons may lie lower. Further electrons count as the defect's if a metal within 4.2 Å of the H has a good share of them, so their trap may be a new bond beside it. Some starts at −1 moved metals or an O by 1 to 3 Å to make room for one, and how fast such a form arises is unknown. The learned potential followed up only the first round of those starts, and only where that gave a new or lower form. A hop moves an O or H by over 1.5 Å to another site, or changes what an H is bonded to. It keeps any trapped electrons at every minimum and saddle on its way, and in r²SCAN has a barrier back of at least 0.15 eV. Its barrier is r²SCAN's highest saddle over the start, with no zero-point energy or correction for images. Where it has several, those within 0.1 eV of that one were tested too, and some lower ones, as where its prefactor is large. Its rate adds the waiting time over any of them that lengthens the wait by a quarter or more in some method. An untested one may still be the slowest. A rate is along that one way, and counts no time in any minimum but the start. A hop's end may fall further. A single hop may be undone, so these aren't the activation energies of diffusion. Climbing-image nudged elastic bands (NEBs) ran towards the likeliest neighbouring minima. A saddle was sought at each hump, and any that converged was relaxed down both sides, until saddles, or NEBs with no hump, joined the two ends, or a few rounds had run. The lowest hops found are given, with each sort of end in turn. Rates are from harmonic transition-state theory with quantum modes and no thermal expansion, times Skodje and Truhlar's tunnelling factor for a parabolic barrier. A prefactor is one saddle's rate divided by exp(−barrier/kT), so it includes the zero-point energy, which the barrier leaves out. Every method's rate has r²SCAN's prefactor, in which any other mode within 15 cm⁻¹ of zero counts as 15. The modes are the whole cell's, at the lower cutoff. Structures and charges are r²SCAN's. In, Ga and Zn count as bonded to O within 2.65, 2.35 and 2.5 Å, and to H within 2.45, 2.2 and 2.25. A bond to O is broken or made if it passes that by 0.15 Å on both sides. Coordinates are in Å from the O, the vacant site, the H or the middle of two H.", "film's_making": "The film is modelled by 8 cubic, periodic and stoichiometric cells of 168 atoms, with no surface and no hydrogen of their own. A learned potential cooled each from a melt, at 10 K/ps from 1,900 to 700 K, at no pressure. r²SCAN relaxed the cells to zero pressure, though a cube keeps a shear stress of about 1 GPa, and aged them: it put a vacancy (neutral, and +2) or a proton at each O, or a hydride beside each metal atom, relaxed, undid that and relaxed again, and kept any form that was over 0.04 eV lower with no O–O or metal–metal bond. A wider search can still find lower ones. A sputtered or ALD film isn't made so, and its structure may differ.", "known_errors": "At 34 sites r²SCAN's search was repeated with twice the effort and another seed. Of their 50 lowest barriers, 37 stayed within 0.05 eV. The rest moved by a median of 24%, and three several-fold, mostly as the defect began in another form. At the full cutoff and with opposite finite differences, 12 hops' r²SCAN prefactors moved by 0.08 of a decade (root mean square; 20%), but the harmonic approximation itself wasn't tested. Converged again in cells eight times as large, in r²SCAN at the lower cutoff, 61 barriers moved by 0.10 eV (root mean square; 12% of their mean), and most where the defect rearranges the film widely. Nine more had saddles whose filled level lay over r²SCAN's conduction edge or within 0.3 eV of it, and at least four of those ionised. Even with their electrons kept at the defect, the nine fell by 25% on average (17% in HSE06 at those structures), and two by over 75%. At the same structures, 31 r²SCAN barriers differed in VASP by 0.05 eV (root mean square; 6%). Against the RPA at the same structures, 36 barriers of defects with H were on average 12% lower in r²SCAN, and 7 to 8% in HSE06 and DD-PBE0, while HISS's scattered by 12%. For 24 of bare vacancies, the root mean square difference was 5% in HSE06 and DD-PBE0, 10% in r²SCAN and 14% in HISS.", "lab_check": "We found no measured barrier or rate that is known to be this defect's, so these values are unchecked. Models of films' anneals and transistors' drift that were built on like calculations have missed their tests against measurements.", "cell": {"atoms": "In24 Ga24 Zn24 O96", "side_Å": 12.84, "film's_density_g/cm³": 5.84}, "site": "cell 5, site 89 (InZn3), an O that was chosen at random, apart from its cell's others", "charges": [{"charge": "+1", "start": {"vacant_O_site_in_the_perfect_film": {"its_metals_(and_how_many_O_each_has)": "Zn at 1.95 Å (4 O), Zn at 1.99 Å (5 O), Zn at 2.07 Å (4 O), In at 2.08 Å (5 O)", "Bader_charge_e": -1.29, "electron's_potential_energy_over_the_mean_at_O_eV": 0.08}, "hydrogen_is": "H on metal", "hydrogen": [{"nearest_O_Å": 2.61, "its_metals": "Zn at 1.80 Å (4 O), Zn at 1.88 Å (3 O), In at 2.06 Å (4 O)", "Bader_charge_e": -0.48}]}, "search": "36 relaxations at neighbouring places, 20 NEBs and 26 saddles", "hops": [{"hop": "from H on metal to a hydroxyl", "saddles_on_the_way": 1, "H_moves_Å": [1.88], "film's_change": {"furthest_move": "Zn by 0.82 Å", "move_over_0.5_Å": "2 Zn and 1 O", "bonds_broken": "1 Zn–O", "bonds_made": "3 Zn–O"}, "saddle": {"its_unstable_mode_moves_most": "H", "hydrogen": [{"nearest_O_Å": 1.461, "its_metals": "In at 1.95 Å (4 O)", "Bader_charge_e": -0.02}], "atoms_within_3.5_Å_of_the_moving_H_xyz": "H 0.00 0.00 0.00; O 1.41 0.19 -0.31; In -1.80 -0.75 -0.03; Zn 0.82 0.48 -2.23; Zn 1.55 1.40 1.30; O -0.74 -2.70 -0.38; Zn -1.42 2.47 0.14; O 0.83 0.44 2.81; O -0.38 -1.05 -2.77; O 0.35 2.91 0.70; Zn -1.15 -0.50 2.84; Ga 0.35 -2.48 -1.83; In 3.02 -1.20 -0.05; Zn 0.30 -3.04 1.22; O -3.16 1.18 -0.18", "imaginary_wavenumber_cm⁻¹": 1077}, "end": {"hydrogen_is": "a hydroxyl", "hydrogen": [{"nearest_O_Å": 0.981, "next_O_Å": 2.79, "between_those_O_Å": 3.58, "nearest_O's_metals": "Zn at 2.13 Å (4 O), In at 2.19 Å (5 O), Zn at 2.22 Å (5 O)", "Bader_charge_e": 0.53}], "trapped_electrons": {"of_the_highest_filled_level": "In with 4 O has 20% (and gains 0.78 e), Zn with 4 O has 8% (and gains 0.13 e)", "closest_of_those_metals": "In–Zn at 3.04 Å, against 3.49 in the perfect film"}}, "end_over_the_start_eV": {"r²SCAN": 0.26, "HSE06": 0.25, "DD-PBE0": 0.29, "HISS": 0.53, "HSE06, relaxed": 0.22}, "barrier_eV": {"r²SCAN": 1.01, "HSE06": 1.07, "DD-PBE0": 1.11, "HISS": 1.34, "HSE06, relaxed": 1.05}, "barrier's_range_across_methods": {"eV": 0.34, "percent_of_their_mean": 30}, "repeats": [{"method": "Exact exchange with RPA correlation in our DFT code, on r²SCAN's orbitals, with a screening cutoff of 200 eV and at the same k-point and structures. The program warns of so coarse a mesh, but in one InGaZnO₄ cell a 2×2×2 one moved a level and two barriers by under 0.01 eV (about 1% of a barrier).", "barrier_eV": 1.16}], "zero-point_change_eV": -0.1, "rates": {"100 °C": {"prefactor_THz": 7300.0, "log10_of_the_rate_per_second": {"r²SCAN": 2.2, "HSE06": 1.4, "DD-PBE0": 0.8, "HISS": -2.3, "HSE06, relaxed": 1.6}, "range_in_decades": 4.6, "H's_rate_over_D's": 2.8}, "250 °C": {"prefactor_THz": 2900.0, "log10_of_the_rate_per_second": {"r²SCAN": 5.8, "HSE06": 5.2, "DD-PBE0": 4.7, "HISS": 2.5, "HSE06, relaxed": 5.3}, "range_in_decades": 3.2, "H's_rate_over_D's": 1.9}, "400 °C": {"prefactor_THz": 2000.0, "log10_of_the_rate_per_second": {"r²SCAN": 7.8, "HSE06": 7.3, "DD-PBE0": 7.0, "HISS": 5.2, "HSE06, relaxed": 7.4}, "range_in_decades": 2.5, "H's_rate_over_D's": 1.7}}, "notes": ["Its prefactor is unusually large, as the modes are much softer at the saddle. The harmonic rate may be too high."]}, {"hop": "from H on metal to a hydroxyl", "saddles_on_the_way": 1, "H_moves_Å": [2.51], "film's_change": {"furthest_move": "Zn by 1.08 Å", "move_over_0.5_Å": "1 Zn", "bonds_broken": "2 Zn–O", "bonds_made": "1 Ga–O"}, "saddle": {"its_unstable_mode_moves_most": "H", "hydrogen": [{"nearest_O_Å": 1.521, "its_metals": "Zn at 1.66 Å (2 O), In at 2.15 Å (4 O)", "Bader_charge_e": -0.07}], "atoms_within_3.5_Å_of_the_moving_H_xyz": "H 0.00 0.00 0.00; O 0.12 -1.08 -1.07; Zn 1.14 1.04 0.62; In -1.27 -0.65 1.60; Ga 1.03 -2.33 -0.06; O 0.03 -2.32 1.49; O 0.24 1.46 -2.39; In -1.93 -1.52 -1.71; Zn 0.74 -0.38 -2.89; O -2.77 -1.17 0.22; O -2.49 1.20 1.54; O 2.84 0.51 1.39; O 2.18 2.39 -0.43; O -2.70 0.63 -1.81; Zn -0.70 2.67 1.96", "imaginary_wavenumber_cm⁻¹": 1008}, "end": {"hydrogen_is": "a hydroxyl", "hydrogen": [{"nearest_O_Å": 0.977, "next_O_Å": 2.02, "between_those_O_Å": 2.69, "nearest_O's_metals": "Ga at 1.90 Å (4 O), Zn at 2.13 Å (5 O), In at 2.32 Å (6 O)", "Bader_charge_e": 0.59}], "trapped_electrons": {"of_the_highest_filled_level": "Zn with 3 O has 19% (and gains 0.67 e), In with 4 O has 13% (and gains 0.47 e)", "closest_of_those_metals": "Zn–In at 2.77 Å, against 3.41 in the perfect film"}}, "end_over_the_start_eV": {"r²SCAN": 0.34, "HSE06": 0.28, "DD-PBE0": 0.3, "HISS": 0.42}, "barrier_eV": {"r²SCAN": 1.46, "HSE06": 1.56, "DD-PBE0": 1.61, "HISS": 1.79, "HSE06, relaxed": 1.56}, "barrier's_range_across_methods": {"eV": 0.33, "percent_of_their_mean": 21}, "zero-point_change_eV": -0.04, "rates": {"100 °C": {"prefactor_THz": 96.0, "log10_of_the_rate_per_second": {"r²SCAN": -5.7, "HSE06": -7.1, "DD-PBE0": -7.7, "HISS": -10.2, "HSE06, relaxed": -7.1}, "range_in_decades": 4.4, "H's_rate_over_D's": 2.1}, "250 °C": {"prefactor_THz": 59.0, "log10_of_the_rate_per_second": {"r²SCAN": -0.3, "HSE06": -1.3, "DD-PBE0": -1.7, "HISS": -3.4, "HSE06, relaxed": -1.3}, "range_in_decades": 3.2, "H's_rate_over_D's": 1.7}, "400 °C": {"prefactor_THz": 49.0, "log10_of_the_rate_per_second": {"r²SCAN": 2.8, "HSE06": 2.0, "DD-PBE0": 1.7, "HISS": 0.3, "HSE06, relaxed": 2.0}, "range_in_decades": 2.5, "H's_rate_over_D's": 1.5}}, "notes": ["At the end, relaxing in HSE06 led to another structure, with a move of 1.5 Å, so that has no value."]}, {"hop": "H moves among the metals", "saddles_on_the_way": 2, "H_moves_Å": [4.11], "film's_change": {"furthest_move": "O by 0.82 Å", "move_over_0.5_Å": "2 O and 2 Zn", "bonds_broken": "1 In–O and 4 Zn–O", "bonds_made": "1 In–O and 1 Zn–O"}, "saddle": {"its_unstable_mode_moves_most": "H", "hydrogen": [{"nearest_O_Å": 2.214, "its_metals": "Zn at 1.68 Å (4 O), In at 2.03 Å (5 O), Zn at 2.23 Å (4 O)", "Bader_charge_e": -0.42}], "atoms_within_3.5_Å_of_the_moving_H_xyz": "H 0.00 0.00 0.00; Zn 0.25 1.65 0.12; In 1.61 -0.76 -0.97; O -0.58 0.93 1.92; Zn 0.82 -0.45 2.02; O 0.77 0.91 -1.94; O 0.87 -2.08 0.55; Zn -0.99 -2.67 0.32; Zn -2.43 -0.05 1.89; O 2.62 0.44 1.70; O 0.69 -1.97 -2.40; O -1.78 -1.85 1.89; O -2.12 -2.21 -1.20; O -1.01 3.19 -0.33; O 1.73 2.99 -0.14; Ga -1.08 -1.91 -2.71", "imaginary_wavenumber_cm⁻¹": 136}, "end": {"hydrogen_is": "H on metal", "hydrogen": [{"nearest_O_Å": 2.319, "its_metals": "In at 1.80 Å (5 O), Zn at 1.86 Å (4 O), Zn at 1.92 Å (4 O)", "Bader_charge_e": -0.42}]}, "end_over_the_start_eV": {"r²SCAN": 1.63, "HSE06": 1.68, "DD-PBE0": 1.7, "HISS": 1.77, "HSE06, relaxed": 1.68}, "barrier_eV": {"r²SCAN": 1.99, "HSE06": 2.03, "DD-PBE0": 2.06, "HISS": 2.2, "HSE06, relaxed": 2.04}, "barrier's_range_across_methods": {"eV": 0.22, "percent_of_their_mean": 11}, "zero-point_change_eV": -0.02, "rates": {"100 °C": {"prefactor_THz": 32.0, "log10_of_the_rate_per_second": {"r²SCAN": -13.3, "HSE06": -13.9, "DD-PBE0": -14.3, "HISS": -16.2, "HSE06, relaxed": -14.0}, "range_in_decades": 2.9, "H's_rate_over_D's": 1.0}, "250 °C": {"prefactor_THz": 34.0, "log10_of_the_rate_per_second": {"r²SCAN": -5.6, "HSE06": -6.0, "DD-PBE0": -6.3, "HISS": -7.7, "HSE06, relaxed": -6.1}, "range_in_decades": 2.1, "H's_rate_over_D's": 1.1}, "400 °C": {"prefactor_THz": 35.0, "log10_of_the_rate_per_second": {"r²SCAN": -1.3, "HSE06": -1.7, "DD-PBE0": -1.8, "HISS": -2.9, "HSE06, relaxed": -1.7}, "range_in_decades": 1.6, "H's_rate_over_D's": 1.1}}}]}], "note_on_the_runs": "A run of rough relaxations has up to four, with the time of all and the steps of the longest.", "run_times": ["rough r²SCAN relaxations of a search, in our DFT code, 9 runs (168 atoms): 331 to 490 s each on 8 vCPUs (AMD EPYC, Intel Xeon).", "rough r²SCAN bands, with their saddles and descents, in our DFT code, 20 runs (168 atoms): 151 to 1,919 s each on 8 vCPUs (AMD EPYC, Intel Xeon).", "r²SCAN saddle search and single point, in our DFT code, 3 runs (168 atoms): 259 to 302 s each on 8 vCPUs (AMD EPYC).", "single points in HSE06, DD-PBE0, HISS, with the search for lower states, in our DFT code, 4 runs (168 atoms): 37 to 46 s each on one H200.", "HSE06 saddle search and single point, in our DFT code, 2 runs (168 atoms): 33 to 34 s each on one H200.", "r²SCAN relaxation and single point, in our DFT code, 3 runs (168 atoms): 199 to 226 s each on 8 vCPUs (AMD EPYC).", "HSE06 relaxation and single point, in our DFT code, 3 runs (168 atoms): 25 to 42 s each on one H200.", "the whole cell's rough r²SCAN force constants, by finite differences, in our DFT code, 2 runs (168 atoms): 197 to 421 s each on one H200.", "the whole cell's rough r²SCAN force constants, by finite differences, in our DFT code, 2 runs (168 atoms): 188 to 215 s each on one H100.", "single points in HSE06, DD-PBE0, HISS, with the search for lower states, in our DFT code, 2 runs (168 atoms): 38 to 54 s each on one H100.", "HSE06 saddle search and single point, in our DFT code (168 atoms): 30 s on one H100.", "single point with r²SCAN, then the RPA, in our DFT code (168 atoms): 90 s on one H100.", "single point with r²SCAN, then the RPA, in our DFT code (168 atoms): 84 s on one H200."]}